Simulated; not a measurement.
{"formula": "FrCuCl3", "space_group": "C2/c", "property": "effective masses", "method": {"name": "r²SCAN+rVV10 without spin–orbit coupling or phonons, as the bare bands' conductivity masses, averaged over each edge's carriers at 300 K", "program": "The DFT code and BoltzTraP2 26.3.1"}, "notes": ["A carrier's mass is the harmonic mean over directions.", "The distance to the next band is the least at one k-point, among the states within 0.1 eV of the edge.", "The moments are held in their order, which a real crystal may have lost at 300 K. Another order, even of nearly the same energy, can halve or double a heavy mass.", "Values are capped at 50 mₑ. A heavier mass is only rough, and the interpolation's noise can make it far too light.", "The remaining notes are on the crystal's structure and ground state.", "Nearly all the compounds of Fr from which the hull is built are copies of like elements' compounds, so a missing competing phase is likelier than usual.", "Without a U, the gap in r²SCAN+rVV10 of a compound with moments on an open d shell can be several times too narrow.", "r²SCAN+rVV10 can choose the wrong magnetic order, or give one to a crystal that really has none."], "caution": "Some of these results are doubtful; see the notes after them.", "structure": {"cell": {"a": 7.29, "b": 12.346, "c": 6.074, "beta": 94.83}, "sites": [["Fr", "4e", 0, 0.3367, 0.25], ["Cu", "4a", 0, 0, 0], ["Cl", "4e", 0, 0.855, 0.25], ["Cl", "8f", 0.2352, 0.0818, 0.2153]], "relaxed_in": "r²SCAN+rVV10", "starting_structure": "a guess, made by putting other elements into another crystal's structure, with its cell estimated from like compounds, by learned potentials and a fit to DFT's volumes"}, "values": {"electron_mass_mₑ": 7.8, "electron_masses_by_direction_mₑ": {"at 13° from [101]": 3.0, "at 23° from [10−1]": 22, "along b": "over 50"}, "electron_density_of_states_mass_mₑ": 7.8, "effective_density_of_conduction_states_at_300_K_per_cm3": 5.4e+20, "distance_to_the_next_conduction_band_of_its_spin_eV": 0.0, "hole_mass_mₑ": 5.7, "hole_masses_by_direction_mₑ": {"at 23° from [10−1]": 2.4, "at 12° from [101]": 10, "along b": "over 50"}, "hole_density_of_states_mass_mₑ": 6.0, "effective_density_of_valence_states_at_300_K_per_cm3": 3.7e+20, "distance_to_the_next_valence_band_of_its_spin_eV": 0.03}, "ground_state": {"method": "r²SCAN+rVV10", "program": "dft", "energy_above_hull_meV_per_atom": 0, "magnetic_order": "antiferromagnetic"}, "notes_on_the_results": {"notes": ["Electrons: 2.96 mₑ at 13° from [101], 22.1 at 23° from [10−1] and 380 along b, with a harmonic mean of 7.78. Their density-of-states mass, with all bands and valleys, is 7.77 mₑ. At the edge's own wavevector, the next band of its spin lies 0.23 eV higher. Among the states within 0.1 eV of the edge, that vertical distance falls to zero.", "Holes: 2.36 mₑ at 23° from [10−1], 10.5 at 12° from [101] and 82 along b, with a harmonic mean of 5.66. Their density-of-states mass, with all bands and valleys, is 5.97 mₑ. At the edge's own wavevector, the next band of its spin lies 0.16 eV lower. Among the states within 0.1 eV of the edge, that vertical distance falls to about 0.03 eV.", "HSE06 puts a band edge in another valley, so the masses may differ from these.", "The gap of these bands, 0.88 eV, is well under HSE06's, 2.73, but HSE06 can overstate the gaps of such compounds, so either may be the nearer.", "The magnetic cell is twice as large as the crystal's primitive cell. That folds the bands, so the next band can be the same one, brought from another wavevector."], "on_the_method": {"known_error": "We have no test on magnets or on bands as narrow as its electrons' and holes', whose masses depend strongly on the functional, and whose real carriers often hop as small polarons."}}, "run_times": {"this_property": ["r²SCAN+rVV10 single point with band energies, 4 runs (20 atoms, 72 k-points, spin-polarised): from 34 s (bands at 38 k-points) to 6.0 min (bands at 320 k-points) on 16 vCPUs, summing to 10 min.", "BoltzTraP2, band interpolation and Boltzmann transport (20 atoms, 14 bands, 234 irreducible k-points): 3 s on 4 vCPUs (AMD EPYC).", "Together these used 2.8 vCPU-hours."]}}